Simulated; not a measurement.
{"formula": "FrCaBO3", "space_group": "P2_13", "property": "lattice thermal conductivity", "of": {"temperature_K": 300}, "method": {"name": "the phonons' Boltzmann equation with three-phonon, four-phonon and isotope scattering, and wave-like tunnelling between branches, on forces from r²SCAN", "program": "The DFT code, and phono3py 4.13, with our own scripts for the force constants, the four-phonon rates and the isotopes' scattering", "known_error": "In our test of r²SCAN near 300 K on 44 crystals that are bonded in three dimensions, it lay typically 13% above single crystals' measured values and 50% above polycrystals', and one in ten was off by a factor of 2. Our first tests had four-phonon rates from the quartic constants alone. With this record's method, on r²SCAN's or r²SCAN+rVV10's forces from the DFT code, 68 crystals' conductivities near 300 K lay a median of 12% above their measured values, and missed them by a factor of 1.3 on average. Most of those have no molecular ion."}, "notes": ["The crystal is taken as perfectly ordered, and any mixing of its elements on one kind of site, as in a solid solution, would usually lower the conductivity, and greatly if their masses differ widely.", "The conductivity is a mean over directions, for the perfect lattice as it is at 0 K, whether or not that survives to this temperature.", "The force constants were fitted to the forces in 58 randomly displaced supercells, with Born charges found by perturbation theory with r²SCAN.", "The strongest bonds set the cubic forces' share, which says little of a loosely held atom.", "The carriers' medians are weighted by the heat that each mode carries, and that of the free path needn't be the product of the other two. These medians follow whichever modes still carry the heat, so more scattering can raise them.", "Branches are counted from the lowest at each wavevector.", "The phonons' mesh has 343 wavevectors, and a listed mode's share of the heat is that of all its equivalent wavevectors together. The modes nearest Γ also stand for the longer waves that the mesh misses, so their shares, and those of the lowest frequencies, depend on the mesh.", "Tunnelling between branches is in the conductivity, and is left out of the shares of the heat and of the medians.", "Fr is taken as one isotope, and the defects that radioactive decay leaves in a real crystal, which lower its conductivity, are left out.", "Wavevectors q are in the reciprocal axes of the conventional cell.", "The vibrations are calculated without spin–orbit coupling, which can shift them with such heavy atoms.", "The remaining notes are on the crystal's structure and ground state.", "Nearly all the compounds of Fr from which the hull is built are copies of like elements' compounds, so a missing competing phase is likelier than usual.", "The gap in r²SCAN is typically 20 to 30% too narrow, by our tests."], "caution": "Some of these results are doubtful; see the notes after them.", "structure": {"cell": {"a": 7.628}, "sites": [["Fr", "4a", 0.1086, 0.1086, 0.1086], ["Ca", "4a", 0.3916, 0.3916, 0.3916], ["B", "4a", 0.8508, 0.8508, 0.8508], ["O", "12b", 0.0141, 0.342, 0.7704]], "relaxed_in": "r²SCAN", "starting_structure": "a guess, made by putting other elements into another crystal's structure, with its cell estimated from like compounds, by learned potentials and a fit to DFT's volumes"}, "values": {"conductivity_W_per_m_K": 1.5, "isotopically_pure_conductivity_W_per_m_K": 1.5, "conductivity_in_100_nm_grains_W_per_m_K": 1.1, "frequency_below_which_heat_is_carried_in_100_nm_grains_cm-1": {"50%": 34, "90%": 232}, "percent_of_heat_by_the_lowest_three_branches_in_100_nm_grains": 55, "lattice_thermal_diffusivity_mm2_per_s": 0.92, "isochoric_heat_capacity_MJ_per_m3_K": 1.61, "heat_carriers": {"median_free_path_nm": null, "median_speed_km_per_s": 1.6, "median_lifetime_ps": null, "percent_of_heat_capacity_that_carries_half_the_heat": null}, "frequency_below_which_heat_is_carried_cm-1": {"50%": 30, "90%": 220}, "percent_of_heat_by_frequency_cm-1": {"0 to 50": 68, "50 to 100": 3, "100 to 150": 4, "150 to 200": 8, "200 to 250": 10, "250 to 300": 3, "over 300": 4}, "percent_of_heat_by_branch": {"1": 25, "2": 20, "3": 22, "4": 1, "5": 0, "6": 0, "7 to 72": 32}, "modes_that_carry_the_most_heat": [{"branch": 3, "at": "q = (1/7, 0, 0)", "equivalent_wavevectors": 6, "frequency_cm-1": 22, "speed_km_per_s": 3.2, "lifetime_ps": null, "percent_of_heat": null}, {"branch": 3, "at": "q = (1/7, 1/7, 0)", "equivalent_wavevectors": 12, "frequency_cm-1": 31, "speed_km_per_s": 2.7, "lifetime_ps": null, "percent_of_heat": null}, {"branch": 1, "at": "q = (1/7, 1/7, 0)", "equivalent_wavevectors": 12, "frequency_cm-1": 14, "speed_km_per_s": 1.6, "lifetime_ps": null, "percent_of_heat": null}, {"branch": 2, "at": "q = (1/7, 1/7, 0)", "equivalent_wavevectors": 12, "frequency_cm-1": 17, "speed_km_per_s": 1.8, "lifetime_ps": null, "percent_of_heat": null}, {"branch": 2, "at": "q = (1/7, 0, 0)", "equivalent_wavevectors": 6, "frequency_cm-1": 13, "speed_km_per_s": 1.9, "lifetime_ps": null, "percent_of_heat": null}, {"branch": 1, "at": "q = (1/7, 0, 0)", "equivalent_wavevectors": 6, "frequency_cm-1": 12, "speed_km_per_s": 1.9, "lifetime_ps": null, "percent_of_heat": null}, {"branch": 1, "at": "q = (2/7, 1/7, 1/7)", "equivalent_wavevectors": 24, "frequency_cm-1": 25, "speed_km_per_s": 1.4, "lifetime_ps": null, "percent_of_heat": null}, {"branch": 2, "at": "q = (2/7, 1/7, 1/7)", "equivalent_wavevectors": 24, "frequency_cm-1": 27, "speed_km_per_s": 1.4, "lifetime_ps": null, "percent_of_heat": null}], "heat_capacity_weighted_anharmonic_linewidth_percent_of_frequency": 2.8, "cubic_forces_at_classical_thermal_displacements_percent_of_harmonic": 15, "four_phonon_percent_of_heat_carrying_phonons_scattering": 7, "tunnelling_percent_of_conductivity": 16}, "ground_state": {"method": "r²SCAN", "program": "dft", "energy_above_hull_meV_per_atom": 0, "magnetic_order": "none"}, "notes_on_the_results": {"notes": ["The isotopes' scattering is by Tamura's formula, with each atom's density of modes from our own sum over 13,888 wavevectors, in place of phono3py's widths.", "The four-phonon rates are our own sum of the golden rule. Beside the quartic constants, their amplitude has the cubic ones in second order, which cancel much of the quartic term where stiff bonds swing.", "Resonances, which the three-phonon rates already count, are subtracted from the four-phonon ones, and a rate that then falls below zero is set to zero.", "The conductivity may not be converged, since the mesh of phonons has only 343 wavevectors.", "In a piezoelectric crystal single modes' lifetimes are sensitive to the dynamical quadrupoles, which are left out. So the listed modes have no lifetimes or shares of the heat, and only the speed is given for the carriers.", "The conductivity would be 6% higher without four-phonon scattering, and unchanged in the relaxation-time approximation.", "Our own correction for the longest sound waves, which phono3py's mesh samples poorly, gives 13% of the conductivity.", "The grains' walls are taken to scatter every phonon. The conductivity in grains includes 0.24 W/(m K) of tunnelling, which was calculated again with the walls' scattering added to the modes' widths.", "Tunnelling isn't calculated again for the mean values without four-phonon scattering and with one isotope of each element, but is held at 0.24 W/(m K).", "By the fitted force constants, the lowest optical mode at Γ is 42 cm⁻¹, with 98% of its kinetic energy on Fr; and the lowest mode of the waves that double the cell, at X, is 35 cm⁻¹, moving the atoms mostly across the wavevector, with 90% of its kinetic energy on Fr. Under 40 cm⁻¹ the fit can be off by tens of cm⁻¹, and can hide a weak instability. A mode can be low because its atoms are heavy, so these shares needn't show which atom is held most loosely.", "A separate calculation of its harmonic spectrum, by frozen waves, found no imaginary mode at its own wavevectors."]}, "run_times": {"this_property": ["Drawing of randomly displaced supercells: 2 s on 4 vCPUs (Intel Xeon).", "r²SCAN single point, 62 runs: from 26 s (72 atoms, 4 k-points) to 1.8 min (120 atoms, 4 k-points) on 16 vCPUs (Intel Xeon), summing to 59 min.", "r²SCAN DFPT permittivity and Born charges with their ground state (24 atoms, 3×3×3 k-mesh): 67 s on 16 vCPUs (Intel Xeon).", "phono3py and our own script, phonon Boltzmann transport with three-phonon scattering and randomly sampled four-phonon processes, after a fit of force constants to given forces (24 atoms, 343 three-phonon q-points): 17 min on 16 vCPUs (AMD EPYC).", "Together these used 20 vCPU-hours."]}}